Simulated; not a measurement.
{"formula": "MgSnTeO6", "space_group": "P321", "property": "lattice thermal conductivity", "of": {"temperature_K": 600}, "method": {"name": "the phonons' Boltzmann equation with three-phonon, four-phonon and isotope scattering, and wave-like tunnelling between branches, on forces from r²SCAN", "program": "The DFT code, phono3py 4.13 and FourPhonon 1.3, with our own scripts for the force constants", "known_error": "In our test of r²SCAN near 300 K on 44 crystals that are bonded in three dimensions, it lay typically 13% above single crystals' measured values and 50% above polycrystals', and one in ten was off by a factor of 2."}, "notes": ["The crystal is taken as perfectly ordered, and any mixing of its elements on one kind of site, as in a solid solution, would usually lower the conductivity, and greatly if their masses differ widely.", "The conductivity is a mean over directions, for the perfect lattice as it is at 0 K, whether or not that survives to this temperature.", "The force constants were fitted to the forces in 52 randomly displaced supercells, with Born charges found by perturbation theory with r²SCAN.", "The strongest bonds set the cubic forces' share, which says little of a loosely held atom.", "The carriers' medians are weighted by the heat that each mode carries, and that of the free path needn't be the product of the other two. These medians follow whichever modes still carry the heat, so more scattering can raise them.", "Branches are counted from the lowest at each wavevector.", "The phonons' mesh has 225 wavevectors, and a listed mode's share of the heat is that of all its equivalent wavevectors together. The modes nearest Γ also stand for the longer waves that the mesh misses, so their shares, and those of the lowest frequencies, depend on the mesh.", "Tunnelling between branches is in the conductivity, and is left out of the shares of the heat and of the medians.", "An element's sites are numbered in the order in which the structure lists them.", "Wavevectors q are in the reciprocal axes of the conventional cell.", "The values leave out spin–orbit coupling.", "The remaining notes are on the crystal's structure and ground state.", "The gap in r²SCAN is typically 20 to 30% too narrow, by our tests."], "values": {"conductivity_W_per_m_K": 4.1, "conductivity_by_axis_W_per_m_K": {"a": 4.2, "b": 4.2, "c": 3.8}, "isotopically_pure_conductivity_W_per_m_K": 4.1, "conductivity_in_100_nm_grains_W_per_m_K": 3.0, "conductivity_by_axis_within_one_100_nm_grain_W_per_m_K": {"a": 3.0, "b": 3.0, "c": 2.9}, "frequency_below_which_heat_is_carried_in_100_nm_grains_cm-1": {"50%": 74, "90%": 171}, "percent_of_heat_by_the_lowest_three_branches_in_100_nm_grains": 71, "lattice_thermal_diffusivity_mm2_per_s": 1.2, "isochoric_heat_capacity_MJ_per_m3_K": 3.27, "heat_carriers": {"median_free_path_nm": 28, "median_speed_km_per_s": 3.3, "median_lifetime_ps": 7.9, "percent_of_heat_capacity_that_carries_half_the_heat": 0.45}, "frequency_below_which_heat_is_carried_cm-1": {"50%": 62, "90%": 131}, "percent_of_heat_by_frequency_cm-1": {"0 to 50": 31, "50 to 75": 32, "75 to 100": 15, "100 to 125": 11, "125 to 150": 3, "150 to 175": 2, "175 to 200": 1, "200 to 225": 1, "225 to 250": 1, "over 250": 4}, "percent_of_heat_by_branch": {"1": 26, "2": 27, "3": 26, "4": 3, "5": 2, "6": 3, "7 to 81": 13}, "modes_that_carry_the_most_heat": [{"branch": 3, "at": "q = (1/5, 0, 0)", "equivalent_wavevectors": 6, "frequency_cm-1": 60, "speed_km_per_s": 6.6, "lifetime_ps": 12, "percent_of_heat": 10.1}, {"branch": 2, "at": "q = (1/5, 0, 0)", "equivalent_wavevectors": 6, "frequency_cm-1": 33, "speed_km_per_s": 3.7, "lifetime_ps": 25, "percent_of_heat": 6.4}, {"branch": 1, "at": "q = (0, 1/5, 1/9)", "equivalent_wavevectors": 6, "frequency_cm-1": 40, "speed_km_per_s": 3.3, "lifetime_ps": 36, "percent_of_heat": 6.3}, {"branch": 2, "at": "q = (0, 1/5, 1/9)", "equivalent_wavevectors": 6, "frequency_cm-1": 45, "speed_km_per_s": 3.6, "lifetime_ps": 25, "percent_of_heat": 5.1}, {"branch": 3, "at": "q = (1/5, 0, 1/9)", "equivalent_wavevectors": 6, "frequency_cm-1": 76, "speed_km_per_s": 5.9, "lifetime_ps": 7.7, "percent_of_heat": 4.2}, {"branch": 3, "at": "q = (0, 0, 1/9)", "equivalent_wavevectors": 2, "frequency_cm-1": 44, "speed_km_per_s": 5.5, "lifetime_ps": 19, "percent_of_heat": 3.4}, {"branch": 1, "at": "q = (1/5, 0, 0)", "equivalent_wavevectors": 6, "frequency_cm-1": 32, "speed_km_per_s": 3.6, "lifetime_ps": 12, "percent_of_heat": 3.0}, {"branch": 1, "at": "q = (1/5, 0, 1/9)", "equivalent_wavevectors": 6, "frequency_cm-1": 39, "speed_km_per_s": 3.2, "lifetime_ps": 18, "percent_of_heat": 2.9}], "heat_capacity_weighted_anharmonic_linewidth_percent_of_frequency": 2.4, "cubic_forces_at_classical_thermal_displacements_percent_of_harmonic": 18, "four_phonon_percent_of_heat_carrying_phonons_scattering": 6, "tunnelling_percent_of_conductivity": 14}, "structure": {"cell": {"a": 8.748, "c": 4.696}, "sites": [["Mg", "3e", 0.3669, 0, 0], ["Sn", "3f", 0.6979, 0, 0.5], ["Te", "1a", 0, 0, 0], ["Te", "2d", "1/3", "2/3", 0.4879], ["O", "6g", 0.0937, 0.2105, 0.2246], ["O", "6g", 0.1227, 0.5845, 0.2639], ["O", "6g", 0.2211, 0.454, 0.7173]], "relaxed_in": "r²SCAN", "starting_structure": "a guess, made by putting other elements into another crystal's structure, and relaxing or resizing it with learned potentials"}, "ground_state": {"method": "r²SCAN", "program": "dft", "energy_above_hull_meV_per_atom": 0, "magnetic_order": "none"}, "notes_on_the_results": {"notes": ["The conductivity would be 5% higher without four-phonon scattering, and unchanged in the relaxation-time approximation.", "Our own correction for the longest sound waves, which phono3py's mesh samples poorly, gives 17% of the conductivity.", "The grains' walls are taken to scatter every phonon. The conductivity in grains includes 0.57 W/(m K) of tunnelling, which was calculated again with the walls' scattering added to the modes' widths. The values by axis within one grain include tunnelling.", "Tunnelling isn't calculated again for the mean values without four-phonon scattering and with one isotope of each element, but is held at 0.56 W/(m K).", "By the fitted force constants, the lowest optical mode at Γ is 114 cm⁻¹, moving the atoms mostly perpendicular to c, with 54% of its kinetic energy on Sn, 33% on Te (26% on Te2) and 13% on O; and the lowest mode of the waves that double the cell, at M, is 72 cm⁻¹, moving the atoms mostly along c, with 43% of its kinetic energy on Sn, 31% on Te (24% on Te1) and 23% on O (13% on O1). A mode can be low because its atoms are heavy, so these shares needn't show which atom is held most loosely.", "A separate calculation of its harmonic spectrum, by frozen waves, found no imaginary mode at its own wavevectors."]}, "run_times": {"this_property": ["Drawing of randomly displaced supercells: 3 s on 4 vCPUs (AMD EPYC).", "r²SCAN single point, 56 runs: from 8 s (81 atoms, 4 k-points) to 32 s (135 atoms, 2×2×2 k-mesh) on 16 vCPUs (AMD EPYC), summing to 15 min.", "r²SCAN DFPT permittivity and Born charges with their ground state (27 atoms, 36 k-points, further k-points of its own for the field's response): 30 s on 16 vCPUs (AMD EPYC).", "phono3py and FourPhonon, phonon Boltzmann transport with three-phonon scattering and randomly sampled four-phonon processes, after a fit of force constants to given forces (27 atoms, 225 three-phonon q-points): 4.9 min on 16 vCPUs (AMD EPYC).", "Together these used 5.4 vCPU-hours."]}}